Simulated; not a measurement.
{"formula": "La3Rh2Zn", "space_group": "P4/mmm", "property": "plasma frequency and Fermi velocity", "method": {"name": "r²SCAN", "program": "The DFT code and BoltzTraP2 26.3.1", "known_error": "In our tests on 28 metals, its plasma frequencies missed the measured ones by 13% in the median and were mostly too high, most of all in the magnets Fe and FeSn, at 1.7 and 2.6 times the measured."}, "notes": ["BoltzTraP2 interpolated the bands from 140 irreducible k-points. The sums over the Fermi surface are at 300 K, without spin–orbit coupling. The plasma frequency is Drude's, unscreened. All electrons are taken to have one mean free path λ, which isn't calculated. Correlations that make electrons heavier are left out."], "structure": {"cell": {"a": 3.66, "c": 10.8}, "sites": [["La", "1a", 0, 0, 0], ["La", "2g", 0, 0, 0.3176], ["Rh", "2h", 0.5, 0.5, 0.165], ["Zn", "1d", 0.5, 0.5, 0.5]], "relaxed_in": "r²SCAN", "starting_structure": "a guess, made by putting other elements into a known structure and scaling its cell"}, "values": {"plasma_frequency_eV": 3.5, "rms_fermi_velocity_1e5_m_per_s": 4.39, "resistivity_times_mean_free_path_1e-16_ohm_m2": 19.1, "lowest_plasma_frequency_eV": 2.65, "highest_plasma_frequency_eV": 3.85, "resistivity_times_mean_free_path_along_best_axis_1e-16_ohm_m2": 15.9, "resistivity_times_mean_free_path_along_worst_axis_1e-16_ohm_m2": 32.4}, "ground_state": {"method": "r²SCAN", "program": "dft", "energy_above_hull_meV_per_atom": 102, "magnetic_order": "none"}, "notes_on_the_results": {"notes": ["The plasma frequency is 3.85 eV in the ab plane and 2.65 along c, with a root mean square of 3.50. On their own k-mesh, these sums have 0.59 states per eV and atom at the Fermi level.", "The resistivity times λ is 15.9 × 10⁻¹⁶ Ω m² in the ab plane and 32.4 along c, with a harmonic mean of 19.1."]}, "run_times": {"this_property": ["r²SCAN single point with band energies, 2 runs (6 atoms, 324 k-points): 13 s (bands at 60 k-points) and 17 s (bands at 140 k-points) on 4 vCPUs (AMD EPYC).", "r²SCAN single point with band energies (6 atoms, 324 k-points, bands at 320 k-points): 9 s on 16 vCPUs (AMD EPYC).", "BoltzTraP2, band interpolation and Boltzmann transport, 2 runs (6 atoms, 6 bands): 5 s (60 irreducible k-points) and 6 s (140 irreducible k-points) on 4 vCPUs (AMD EPYC).", "Together these used 5.1 vCPU-minutes."]}}